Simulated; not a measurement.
{"formula": "La3O3(AsO4)", "space_group": "C2/m", "property": "orbital make-up of the electronic states", "method": {"name": "r²SCAN, with Löwdin's projections of the states", "program": "our DFT code", "known_error": "In our tests on 61 crystals, our DFT code and VASP agreed within 0.05 eV on a centre and 1 point on a share nine times in ten, but another choice of orbitals often changes a share by 10 to 60% of itself, and typically moves a centre by 0.1 eV, or by 0.3 for an early metal's d and 0.7 for a metal's p."}, "notes": ["Our DFT code projects the states on free atoms' orbitals, made orthogonal by Löwdin's method, and our own script averages over energy, so counts and shares are approximate.", "A shell's centre is the mean energy of the middle 80% of its filled states, over all its element's atoms, and its marks are the means around their 10% and 90% points. Its count includes its share of the bonds, so a formally empty shell has one too.", "What a shell has below the lowest energy that is counted, as in the 2s bands of N, O and F, is left out, so its count can be short.", "Energies are from the valence-band top, and states are counted down to −12 eV, or −17 for As 4s. A shell may have gaps between its marks, so its centre is a mean and needn't be a level. Weight in a distant band can pull a mark far out, and the centre too.", "The shares of the highest filled and the lowest empty state are means over any states that are degenerate with them. Those within 0.3 eV can differ, since a flatter band nearby can outweigh that state.", "The d shell of La is wide enough to take in part of the neighbours' states, so its weight in the filled states can be too high.", "The f shell of La is empty in the free atom, so its count is mixed in from other states, and its weight in the filled states depends much on the projection.", "r²SCAN puts the empty f levels of La too low, so their share of the lowest empty states can be too high.", "The remaining notes are on the crystal's structure and ground state.", "The gap in r²SCAN is typically 20 to 30% too narrow, by our tests."], "caution": "Some of these results are doubtful; see the notes after them.", "values": {"filled_shells": {"La 5d": {"electrons_per_atom": 1.1, "centre_eV": -1.68, "lower_mark_eV": -3.7, "upper_mark_eV": -0.6}, "La 4f": {"electrons_per_atom": 0.2, "centre_eV": -0.91, "lower_mark_eV": -2.5, "upper_mark_eV": -0.1}, "As 4s": {"electrons_per_atom": 0.5, "centre_eV": -8.01, "lower_mark_eV": -9.0, "upper_mark_eV": -7.8}, "As 4p": {"electrons_per_atom": 1.2, "centre_eV": -4.62, "lower_mark_eV": -4.9, "upper_mark_eV": -3.7}, "O 2p": {"electrons_per_atom": 4.8, "centre_eV": -1.63, "lower_mark_eV": -4.3, "upper_mark_eV": -0.3}}, "shares_within_0.3_eV_of_the_valence_band_top_percent": {"O 2p": 88, "La 4f": 4, "La 5d": 3, "the rest": 5}, "shares_within_0.3_eV_of_the_conduction_band_bottom_percent": {"La 5d": 17, "La 4f": 13, "O 2p": 9, "As 4s": 5, "the rest": 56}, "shares_of_the_highest_filled_state_percent": {"O 2p": 90, "La 4f": 4, "La 5d": 2, "the rest": 4}, "shares_of_the_lowest_empty_state_percent": {"La 5d": 14, "La 4f": 10, "O 2p": 7, "As 4s": 6, "the rest": 63}}, "structure": {"cell": {"a": 13.391, "b": 13.754, "c": 12.674, "beta": 108.67}, "sites": [["La", "4g", 0, 0.1915, 0], ["La", "8j", 0.0039, 0.1747, 0.3132], ["La", "8j", 0.1525, 0.326, 0.5539], ["La", "8j", 0.1775, 0.3439, 0.2278], ["La", "8j", 0.1816, 0.3422, 0.8904], ["As", "4i", 0.1631, 0, 0.8823], ["As", "4i", 0.1671, 0, 0.2606], ["As", "4i", 0.4985, 0, 0.682], ["O", "4h", 0, 0.2163, 0.5], ["O", "4i", 0.0662, 0, 0.3161], ["O", "4i", 0.1928, 0, 0.7617], ["O", "4i", 0.2777, 0, 0.9893], ["O", "4i", 0.279, 0, 0.3737], ["O", "4i", 0.385, 0, 0.7149], ["O", "4i", 0.3968, 0, 0.201], ["O", "8j", 0.002, 0.3975, 0.3901], ["O", "8j", 0.0016, 0.2855, 0.1645], ["O", "8j", 0.0958, 0.1018, 0.8891], ["O", "8j", 0.1587, 0.1022, 0.1842], ["O", "8j", 0.1626, 0.2446, 0.7222], ["O", "8j", 0.1694, 0.274, 0.056], ["O", "8j", 0.173, 0.2514, 0.3877]], "relaxed_in": "r²SCAN", "starting_structure": "a guess, made by putting other elements into another crystal's structure, and relaxing or resizing it with learned potentials"}, "ground_state": {"method": "r²SCAN", "program": "our DFT code", "energy_above_hull_meV_per_atom": 0, "magnetic_order": "none"}, "notes_on_the_results": {"notes": ["The rest of the states lies in shells that aren't named, such as most elements' outer s, or in no orbital, as between the atoms. At the conduction-band bottom it is so large that the named shells are a poor description. Most metals' empty p shells aren't projected on, so their neighbours' counts and shares take in part of that weight."]}, "run_times": {"this_property": ["Our DFT code, r²SCAN single point with density of states (66 atoms, 3×3×3 k-mesh, 180-point k-mesh for the density of states): 4.5 min on 16 vCPUs (AMD EPYC)."]}}